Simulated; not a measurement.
{"material": "Pmc2₁ ScAlN₂(100) [wurtzite (11-20)] on P-3m1 CaMg₂Bi₂(10-11)", "family": "junctions of semiconductors and insulators", "design": {"substrate": "CaMg2Bi2", "film": "ScAlN2", "fit": 1}, "method": "One abrupt interface between two stoichiometric slabs in vacuum, at 0 K, with the film strained to the substrate. Indices are on the axes of each space group's standard setting. Each crystal was relaxed beforehand in r²SCAN+rVV10 in VASP. The learned potential PET-MAD ranked its faces and endings, and with D3 chose the arrangement, and but for magnetic metals and some other magnets set the film's thinning and inner displacements and each slab's far face, which DFT holds as they are. r²SCAN+rVV10 in our DFT code (PAW, 480 eV, dipole correction) relaxed up to 6 Å on each side of the interface, and the same atoms of each slab alone, for up to three pairs of endings. The values are those of the pair with the highest work of separation less the cost of its two cuts, which is the potential's less what the bare slabs gain in DFT. Band edges are those of the unstrained bulk crystals in HSE06, plus any spin–orbit shift, lined up by the atoms' potentials in each slab's middle, and followed to the interface along any field there. The spin–orbit shifts of CaMg₂Bi₂ are HSE06's own, on that build. They're how far the whole zone's edges move, against the mean potential, when the coupling is turned on.", "check_against_measurements": {"summary": "The valence offsets were compared with published measurements on 103 pairs, whatever face was measured, and the conduction offsets on 40, many of them derived from measured gaps. They were 0.91 and 0.93 eV off (root mean square). Half of the valence offsets were within 0.38 eV, but 19 missed by over 1 eV, and the worst by 3.9 eV. Sorted afterwards, those with a face that is said to be made neutral by a partly filled plane, or with a warning of a field, did no better than predicting no change, and those with a gap of over 6 eV were about 1.2 eV off. The work and the dipole are unchecked. About a fifth of the library was added after this comparison: most of its magnets, ordered alloys and semimetals, every crystal of over 24 atoms, and those with Pr, Nd or a noble gas.", "properties": {"valence offset": {"bar": "missed, with a mean error in a change of 0.92 eV, against a bar of 0.35 and 1.76 for predicting no change", "least_change_taken_as_resolved": "0.95 eV"}, "conduction offset": {"bar": "missed, with a mean error in a change of 0.70 eV, against a bar of 0.35 and 1.42 for predicting no change", "least_change_taken_as_resolved": "0.95 eV"}}}, "warnings": ["Under this face, ScAlN₂'s ordered cell has planes with unlike shares of Sc and Al, where a random alloy's are alike. So its bare levels and the values belong to this ordering and ending, and needn't be the alloy's.", "ScAlN₂ is a small ordered cell, which stands for a crystal whose mixed atoms are usually disordered. Its gap and band edges may differ from a random one's by a few tenths of an eV.", "Nothing tests how far the two crystals would react in time, or whether this interface could be grown. Other faces, endings or oxygen contents can give very different values."], "caution": "Some of these results are doubtful; see the notes after them.", "substrate": {"formula": "CaMg2Bi2", "space_group": "P-3m1", "lattice_lengths_A": [4.734, 4.734, 7.651], "face": "(10-11)", "cells_in_the_ending": 1, "outer_planes_before_relaxing": "Mg, Bi at 0.7 Å, Ca at 1.1 Å, Bi at 1.4 Å", "on_the_relaxed_bare_face": "each element's outermost atom lies at a depth of 0.0 Å for Mg, 0.3 Å for Bi and 0.9 Å for Ca", "hse06_gap_eV": 0.5, "r2scan_rvv10_gap_without_spin_orbit_coupling_eV": 1.05, "spin_orbit_coupling_included": true, "bare_ionisation_energy_eV": 3.23, "bare_electron_affinity_eV": 2.73}, "film": {"formula": "ScAlN2", "space_group": "Pmc2_1", "lattice_lengths_A": [3.322, 5.916, 4.934], "face": "(100)", "cells_in_the_ending": 1, "outer_planes_before_relaxing": "Sc₂N₂, Al₂N₂ at 1.7 Å", "on_the_relaxed_bare_face": "each element's outermost atom lies at a depth of 0.0 Å for Sc, 0.1 Å for N and 1.7 Å for Al", "note": "The lattice lengths are the unstrained crystal's, and the bare levels the strained film's.", "hse06_gap_eV": 4.21, "r2scan_rvv10_gap_without_spin_orbit_coupling_eV": 3.37, "spin_orbit_coupling_included": false, "bare_ionisation_energy_eV": 4.01, "bare_electron_affinity_eV": -0.2}, "fit": "3 cells of ScAlN₂(100) on 2 of CaMg₂Bi₂(10-11), with [001] along [1-210], in 82.2 Å² and 214 atoms; the film is strained by −2.2% and −4.0% in the plane and +3.5% along its normal", "values": {"valence_offset_eV": -1.7, "conduction_offset_eV": 2.01, "work_of_separation_J_per_m2": 1.05, "shortest_distance_across_A": 2.05, "interface_dipole_eV": -0.92, "alignment": "straddling (type I), with the lower conduction edge in CaMg₂Bi₂ and the higher valence edge in CaMg₂Bi₂"}, "standard_errors": {"work_of_separation_J_per_m2": 0.04, "valence_offset_eV": 0.68, "conduction_offset_eV": 0.68, "interface_dipole_eV": 0.74, "shortest_distance_across_A": 0.02}, "definitions": {"valence_offset_eV": "The film's valence edge less the substrate's.", "conduction_offset_eV": "The film's conduction edge less the substrate's.", "work_of_separation_J_per_m2": "The energy to part the interface into two relaxed slabs, with the film still strained.", "shortest_distance_across_A": "The shortest distance between an atom of the substrate and one of the film.", "interface_dipole_eV": "How far joining raises the film's levels against the substrate's, from where a common vacuum level puts them.", "standard_errors": "Rough allowances for tied endings, a field in a slab, charge in r²SCAN's bands or a semimetal's gap on the k-mesh. They aren't statistical, and leave out the method's own error."}, "search": ["the learned potential PET-MAD, with D3's dispersion, relaxed 32 placings of 2 pairs of endings, and has a work of separation of 1.04 J/m² for this one", "CaMg₂Bi₂ ends, before relaxing and in one cell of its face, in Mg, Bi at 0.7 Å, Ca at 1.1 Å, Bi at 1.4 Å", "ScAlN₂ ends, before relaxing and in one cell of its face, in Sc₂N₂, Al₂N₂ at 1.7 Å", "ScAlN₂'s indices are on its ordered cell's axes, and its (100) is the (11-20) face of its parent wurtzite"], "other_endings": ["in the same DFT with ScAlN₂ ending in Al₂N₂, Sc₂N₂ at 1.7 Å, which ranks 0.09 J/m² behind: valence offset −3.06 eV, conduction offset +0.65 eV, dipole +0.56 eV and work of separation 0.96 J/m², with a bare ionisation energy of 6.85 eV for ScAlN₂ and N–Mg nearest across (its joined cell's furthest atom, of Ca, moved 0.56 Å)", "another pair of endings ties with the first, in this ranking or in the potential's alone, so its values could have come first"], "bonding": "shortest distance across 2.05 Å (N–Mg, the film's atom first); contacts within 1.17 times their covalent radii and 0.7 Å of both atoms' shortest: N–Mg 2.4 per nm² at 2.05–2.06 Å, Sc–Bi 4.9 per nm² at 3.21–3.44 Å, Sc–Ca 1.2 per nm² at 3.47 Å", "structure": {"cell_A": [[4.734, 0.0, 0.0], [0.0, 17.36, 0.0], [0.0, 0.0, 57.6]], "symbols": "Mg Bi Ca Bi Mg Mg Bi Ca Bi Mg Mg Bi Ca Bi Mg Mg Bi Ca Bi Mg Mg Bi Ca Bi Mg Mg Bi Ca Bi Mg Mg Bi Ca Bi Mg Mg Bi Ca Bi Mg Mg Bi Ca Bi Mg Mg Bi Ca Bi Mg Mg Bi Ca Bi Mg Mg Bi Ca Bi Mg Mg Bi Ca Bi Mg Mg Bi Ca Bi Mg Al Al N N Sc Sc N N Al Al N N Sc Sc N N Al Al N N Sc Sc N N Al Al N N Sc Sc N N Al Al N N Sc Sc N N Al Al N N Sc Sc N N Al Al N N Sc Sc N N Al Al N N Sc Sc N N Al Al N N Sc Sc N N Al Al N N Sc Sc N N Al Al N N Sc Sc N N Al Al N N Sc Sc N N Al Al N N Sc Sc N N Al Al N N Sc Sc N N Al Al N N Sc Sc N N Al Al N N Sc Sc N N Al Al N N Sc Sc N N Al Al N N Sc Sc N N", "substrate_atoms": 70, "positions_from_the_learned_potential_A": [[4.73, 2.02, 6.53], [2.36, 3.54, 6.83], [4.73, 5.81, 7.39], [2.36, 8.03, 7.47], [2.36, 0.82, 8.34], [2.37, 3.85, 9.76], [4.73, 5.39, 10.57], [2.37, 7.7, 10.82], [2.37, 1.27, 11.22], [0.0, 2.79, 11.96], [4.73, 5.82, 13.44], [2.37, 7.34, 14.18], [2.37, 0.93, 14.51], [4.73, 3.21, 14.84], [2.37, 4.73, 15.57], [2.37, 7.76, 17.05], [2.37, 0.6, 17.79], [0.0, 2.87, 18.12], [2.37, 5.14, 18.45], [0.0, 6.67, 19.19], [2.37, 1.01, 20.67], [0.0, 2.53, 21.4], [2.37, 4.81, 21.73], [4.73, 7.08, 22.07], [2.37, 8.6, 22.8], [4.73, 2.95, 24.28], [2.37, 4.47, 25.02], [0.0, 6.72, 25.41], [4.73, 0.33, 25.63], [2.37, 1.86, 26.39], [2.37, 4.75, 27.9], [0.0, 6.27, 28.77], [0.01, 17.11, 28.7], [2.37, 2.08, 29.28], [0.01, 3.76, 30.09], [2.36, 10.7, 6.53], [4.73, 12.22, 6.83], [2.36, 14.49, 7.39], [4.73, 16.71, 7.47], [4.73, 9.5, 8.34], [0.0, 12.53, 9.76], [2.37, 14.07, 10.57], [0.0, 16.38, 10.82], [4.73, 9.95, 11.22], [2.37, 11.47, 11.96], [2.37, 14.5, 13.44], [0.0, 16.02, 14.18], [0.0, 9.61, 14.51], [2.37, 11.89, 14.84], [0.0, 13.41, 15.57], [4.73, 16.44, 17.05], [0.0, 9.28, 17.79], [2.37, 11.55, 18.12], [4.73, 13.82, 18.45], [2.37, 15.35, 19.19], [4.73, 9.69, 20.67], [2.37, 11.21, 21.4], [-0.0, 13.49, 21.73], [2.37, 15.76, 22.07], [0.0, 17.28, 22.8], [2.37, 11.63, 24.28], [0.0, 13.15, 25.02], [2.37, 15.37, 25.39], [2.37, 9.04, 25.71], [4.73, 10.57, 26.53], [0.01, 13.43, 27.94], [2.37, 14.96, 28.73], [2.37, 8.4, 28.84], [0.01, 10.8, 29.52], [2.39, 12.41, 30.16], [0.33, 4.63, 50.77], [2.7, 6.13, 50.77], [2.1, 4.47, 51.07], [4.46, 6.28, 51.07], [2.51, 3.48, 49.35], [0.15, 7.27, 49.35], [4.67, 3.58, 49.27], [2.3, 7.17, 49.28], [0.27, 4.45, 47.57], [2.64, 6.3, 47.57], [2.15, 4.52, 47.62], [4.52, 6.23, 47.62], [2.52, 3.51, 45.89], [0.15, 7.24, 45.89], [4.69, 3.56, 45.89], [2.33, 7.19, 45.89], [0.27, 4.44, 44.17], [2.64, 6.31, 44.17], [2.15, 4.53, 44.17], [4.52, 6.23, 44.17], [2.52, 3.51, 42.45], [0.15, 7.24, 42.45], [4.69, 3.56, 42.45], [2.33, 7.19, 42.45], [0.27, 4.44, 40.73], [2.64, 6.31, 40.73], [2.15, 4.53, 40.73], [4.52, 6.23, 40.73], [2.52, 3.51, 39.01], [0.15, 7.24, 39.01], [4.69, 3.56, 39.01], [2.33, 7.19, 39.01], [0.27, 4.44, 37.29], [2.64, 6.31, 37.29], [2.15, 4.53, 37.29], [4.52, 6.23, 37.29], [2.51, 3.53, 35.56], [0.14, 7.23, 35.54], [4.69, 3.58, 35.56], [2.33, 7.18, 35.57], [0.25, 4.45, 33.84], [2.61, 6.36, 33.8], [2.14, 4.55, 33.82], [4.51, 6.23, 33.78], [2.44, 3.47, 32.15], [0.1, 7.25, 32.03], [4.69, 3.52, 32.14], [2.29, 7.29, 32.16], [0.33, 16.2, 50.77], [2.7, 0.34, 50.77], [2.1, 16.04, 51.07], [4.46, 0.5, 51.07], [2.51, 15.05, 49.35], [0.15, 1.48, 49.35], [4.67, 15.15, 49.27], [2.3, 1.39, 49.28], [0.27, 16.02, 47.57], [2.64, 0.52, 47.57], [2.15, 16.09, 47.62], [4.52, 0.44, 47.62], [2.52, 15.08, 45.89], [0.15, 1.45, 45.89], [4.69, 15.13, 45.89], [2.33, 1.4, 45.89], [0.27, 16.01, 44.17], [2.64, 0.53, 44.17], [2.15, 16.1, 44.17], [4.52, 0.44, 44.17], [2.52, 15.08, 42.45], [0.15, 1.45, 42.45], [4.69, 15.13, 42.45], [2.33, 1.4, 42.45], [0.27, 16.01, 40.73], [2.64, 0.53, 40.73], [2.15, 16.1, 40.73], [4.52, 0.44, 40.73], [2.52, 15.08, 39.01], [0.15, 1.45, 39.01], [4.69, 15.13, 39.01], [2.33, 1.4, 39.01], [0.27, 16.01, 37.29], [2.64, 0.53, 37.29], [2.15, 16.1, 37.29], [4.52, 0.44, 37.29], [2.51, 15.08, 35.57], [0.15, 1.47, 35.59], [4.7, 15.13, 35.6], [2.32, 1.41, 35.64], [0.24, 15.97, 33.88], [2.61, 0.52, 33.96], [2.14, 16.07, 33.82], [4.5, 0.41, 33.88], [2.49, 15.11, 32.05], [0.15, 1.42, 32.19], [4.63, 15.06, 32.26], [2.23, 1.52, 32.46], [0.33, 10.41, 50.77], [2.7, 11.91, 50.77], [2.1, 10.26, 51.07], [4.46, 12.07, 51.07], [2.51, 9.27, 49.35], [0.15, 13.06, 49.35], [4.67, 9.37, 49.27], [2.3, 12.96, 49.28], [0.27, 10.23, 47.57], [2.64, 12.09, 47.57], [2.15, 10.31, 47.62], [4.52, 12.02, 47.62], [2.52, 9.3, 45.89], [0.15, 13.03, 45.89], [4.69, 9.35, 45.89], [2.33, 12.98, 45.89], [0.27, 10.23, 44.17], [2.64, 12.1, 44.17], [2.15, 10.31, 44.17], [4.52, 12.01, 44.17], [2.52, 9.3, 42.45], [0.15, 13.03, 42.45], [4.69, 9.35, 42.45], [2.33, 12.98, 42.45], [0.27, 10.23, 40.73], [2.64, 12.1, 40.73], [2.15, 10.31, 40.73], [4.52, 12.01, 40.73], [2.52, 9.3, 39.01], [0.15, 13.03, 39.01], [4.69, 9.35, 39.01], [2.33, 12.98, 39.01], [0.27, 10.23, 37.29], [2.64, 12.1, 37.29], [2.15, 10.31, 37.29], [4.52, 12.01, 37.29], [2.51, 9.28, 35.58], [0.14, 13.03, 35.58], [4.69, 9.35, 35.62], [2.33, 12.97, 35.58], [0.24, 10.2, 33.91], [2.61, 12.12, 33.86], [2.14, 10.34, 33.87], [4.51, 12.02, 33.82], [2.51, 9.31, 32.17], [0.08, 13.04, 32.12], [4.62, 9.21, 32.37], [2.32, 13.01, 32.15]], "relaxed_positions_A": [[4.73, 2.02, 6.53], [2.36, 3.54, 6.83], [4.73, 5.81, 7.39], [2.36, 8.03, 7.47], [2.36, 0.82, 8.34], [2.37, 3.85, 9.76], [4.73, 5.39, 10.57], [2.37, 7.7, 10.82], [2.37, 1.27, 11.22], [0.0, 2.79, 11.96], [4.73, 5.82, 13.44], [2.37, 7.34, 14.18], [2.37, 0.93, 14.51], [4.73, 3.21, 14.84], [2.37, 4.73, 15.57], [2.37, 7.76, 17.05], [2.37, 0.6, 17.79], [0.0, 2.87, 18.12], [2.37, 5.14, 18.45], [0.0, 6.67, 19.19], [2.37, 1.01, 20.67], [0.0, 2.53, 21.4], [2.37, 4.81, 21.73], [4.73, 7.08, 22.07], [2.37, 8.6, 22.8], [4.73, 2.95, 24.28], [2.37, 4.47, 25.02], [0.0, 6.72, 25.41], [4.73, 0.32, 25.62], [2.36, 1.86, 26.37], [2.37, 4.77, 27.91], [-0.0, 6.28, 28.76], [-0.0, 17.15, 28.71], [2.37, 2.08, 29.26], [0.02, 3.75, 30.1], [2.36, 10.7, 6.53], [4.73, 12.22, 6.83], [2.36, 14.49, 7.39], [4.73, 16.71, 7.47], [4.73, 9.5, 8.34], [0.0, 12.53, 9.76], [2.37, 14.07, 10.57], [0.0, 16.38, 10.82], [4.73, 9.95, 11.22], [2.37, 11.47, 11.96], [2.37, 14.5, 13.44], [0.0, 16.02, 14.18], [0.0, 9.61, 14.51], [2.37, 11.89, 14.84], [0.0, 13.41, 15.57], [4.73, 16.44, 17.05], [0.0, 9.28, 17.79], [2.37, 11.55, 18.12], [4.73, 13.82, 18.45], [2.37, 15.35, 19.19], [4.73, 9.69, 20.67], [2.37, 11.21, 21.4], [0.0, 13.49, 21.73], [2.37, 15.76, 22.07], [0.0, 17.28, 22.8], [2.37, 11.63, 24.28], [0.0, 13.15, 25.02], [2.37, 15.38, 25.4], [2.37, 9.02, 25.7], [4.73, 10.57, 26.51], [0.0, 13.45, 27.95], [2.37, 14.99, 28.75], [2.37, 8.4, 28.85], [0.01, 10.79, 29.51], [2.39, 12.39, 30.18], [0.33, 4.63, 50.77], [2.7, 6.13, 50.77], [2.09, 4.48, 51.07], [4.46, 6.29, 51.07], [2.51, 3.49, 49.35], [0.15, 7.28, 49.35], [4.67, 3.59, 49.28], [2.3, 7.18, 49.28], [0.27, 4.45, 47.57], [2.63, 6.31, 47.57], [2.15, 4.53, 47.62], [4.52, 6.24, 47.62], [2.52, 3.52, 45.89], [0.15, 7.25, 45.89], [4.69, 3.57, 45.89], [2.33, 7.19, 45.89], [0.27, 4.44, 44.17], [2.64, 6.32, 44.17], [2.15, 4.53, 44.17], [4.52, 6.23, 44.17], [2.52, 3.52, 42.45], [0.15, 7.25, 42.45], [4.69, 3.57, 42.45], [2.33, 7.19, 42.45], [0.27, 4.44, 40.73], [2.64, 6.32, 40.73], [2.15, 4.53, 40.73], [4.52, 6.23, 40.73], [2.52, 3.52, 39.01], [0.15, 7.25, 39.01], [4.69, 3.57, 39.01], [2.33, 7.19, 39.01], [0.27, 4.44, 37.29], [2.64, 6.32, 37.29], [2.15, 4.53, 37.29], [4.52, 6.23, 37.29], [2.51, 3.53, 35.55], [0.14, 7.23, 35.53], [4.69, 3.59, 35.56], [2.32, 7.17, 35.57], [0.25, 4.45, 33.83], [2.62, 6.37, 33.8], [2.14, 4.56, 33.81], [4.51, 6.23, 33.77], [2.45, 3.47, 32.15], [0.11, 7.26, 32.04], [4.69, 3.51, 32.14], [2.28, 7.31, 32.16], [0.33, 16.21, 50.77], [2.7, 0.35, 50.77], [2.09, 16.05, 51.07], [4.46, 0.5, 51.07], [2.51, 15.06, 49.35], [0.15, 1.49, 49.35], [4.67, 15.16, 49.28], [2.3, 1.39, 49.28], [0.27, 16.03, 47.57], [2.63, 0.52, 47.57], [2.15, 16.1, 47.62], [4.52, 0.45, 47.62], [2.52, 15.09, 45.89], [0.15, 1.46, 45.89], [4.69, 15.14, 45.89], [2.33, 1.41, 45.89], [0.27, 16.02, 44.17], [2.64, 0.53, 44.17], [2.15, 16.1, 44.17], [4.52, 0.44, 44.17], [2.52, 15.09, 42.45], [0.15, 1.46, 42.45], [4.69, 15.14, 42.45], [2.33, 1.41, 42.45], [0.27, 16.02, 40.73], [2.64, 0.53, 40.73], [2.15, 16.1, 40.73], [4.52, 0.44, 40.73], [2.52, 15.09, 39.01], [0.15, 1.46, 39.01], [4.69, 15.14, 39.01], [2.33, 1.41, 39.01], [0.27, 16.02, 37.29], [2.64, 0.53, 37.29], [2.15, 16.1, 37.29], [4.52, 0.44, 37.29], [2.52, 15.08, 35.58], [0.15, 1.48, 35.6], [4.69, 15.13, 35.61], [2.31, 1.41, 35.65], [0.25, 15.97, 33.89], [2.62, 0.52, 33.98], [2.14, 16.08, 33.82], [4.5, 0.41, 33.89], [2.51, 15.11, 32.07], [0.17, 1.41, 32.21], [4.62, 15.04, 32.29], [2.22, 1.54, 32.49], [0.33, 10.42, 50.77], [2.7, 11.92, 50.77], [2.09, 10.26, 51.07], [4.46, 12.08, 51.07], [2.51, 9.27, 49.35], [0.15, 13.06, 49.35], [4.67, 9.37, 49.28], [2.3, 12.96, 49.28], [0.27, 10.24, 47.57], [2.63, 12.1, 47.57], [2.15, 10.31, 47.62], [4.52, 12.02, 47.62], [2.52, 9.3, 45.89], [0.15, 13.03, 45.89], [4.69, 9.35, 45.89], [2.33, 12.98, 45.89], [0.27, 10.23, 44.17], [2.64, 12.1, 44.17], [2.15, 10.32, 44.17], [4.52, 12.02, 44.17], [2.52, 9.3, 42.45], [0.15, 13.03, 42.45], [4.69, 9.35, 42.45], [2.33, 12.98, 42.45], [0.27, 10.23, 40.73], [2.64, 12.1, 40.73], [2.15, 10.32, 40.73], [4.52, 12.02, 40.73], [2.52, 9.3, 39.01], [0.15, 13.03, 39.01], [4.69, 9.35, 39.01], [2.33, 12.98, 39.01], [0.27, 10.23, 37.29], [2.64, 12.1, 37.29], [2.15, 10.32, 37.29], [4.52, 12.02, 37.29], [2.52, 9.28, 35.59], [0.15, 13.03, 35.57], [4.68, 9.35, 35.63], [2.32, 12.98, 35.58], [0.25, 10.2, 33.92], [2.62, 12.12, 33.87], [2.13, 10.35, 33.89], [4.51, 12.02, 33.83], [2.52, 9.33, 32.19], [0.08, 13.03, 32.13], [4.61, 9.21, 32.39], [2.32, 13.0, 32.14]], "largest_force_eV_per_A": 0.032}, "notes_on_the_results": {"warnings": ["In the slab of ScAlN₂, the elements' potentials have shifted from the bulk's by amounts that differ by 0.34 eV, and their mean places its edges.", "The comparison with measurements had no search of the whole zone, and took every spin–orbit shift from r²SCAN, so it doesn't test how the edges of CaMg₂Bi₂ are found here."]}, "run_times": ["structure search with the learned potential PET-MAD and D3 (214 atoms): 351 s on 16 vCPUs (Intel Xeon).", "r²SCAN+rVV10 potentials and edges of a bulk crystal in our DFT code, 2 runs (5 to 8 atoms): 4 to 5 s each on 16 vCPUs (AMD EPYC).", "HSE06 band edges of a bulk crystal in our DFT code, 2 runs (5 to 8 atoms): 5 to 15 s each on 16 vCPUs (AMD EPYC).", "r²SCAN+rVV10 relaxation of a slab in our DFT code, 5 runs (70 to 214 atoms): 176 to 1,993 s each on 16 vCPUs (Intel Xeon).", "r²SCAN+rVV10 single point of a slab in our DFT code, 5 runs (70 to 214 atoms): 104 to 608 s each on 16 vCPUs (AMD EPYC, Intel Xeon).", "HSE06 band edges of CaMg₂Bi₂, at listed points and over the zone, in our DFT code (5 atoms): 13 s on 16 vCPUs (AMD EPYC).", "HSE06 band edges of CaMg₂Bi₂ over the zone, without and with spin–orbit coupling, each started from r²SCAN, in our DFT code (5 atoms): 109 s on 16 vCPUs (Intel Xeon).", "HSE06 band edges of ScAlN₂, at listed points and over the zone, in our DFT code (8 atoms): 7 s on 16 vCPUs (Intel Xeon)."]}